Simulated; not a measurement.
{"series": "Paramagnetic pairs with C on a site of O in α-Al₂O₃, at the charge +2", "what_changes": "its partner (a small v is a vacancy)", "about": "These values are gathered from the members' own records, and the series may have further members that aren't given here. A pair of members is compared in the methods that have both. The methods disagree on it if two put it in opposite orders, each by more than any stated margin, and it's otherwise too close to tell if one is within that margin. Signs are counted likewise. A percentage is null where the mean size is within the margin. Agreement between methods doesn't show that they're right.", "quantities": [{"quantity": "the principal hyperfine coupling of ²⁷Al, for the shell and along the axis where it's largest in HSE06, in MHz", "methods_and_checks": ["These are calculated by DFT in VASP, in HSE06, a dielectric-dependent PBE0, r²SCAN and PBEsol, all at HSE06's static structure, with no spin–orbit coupling. Even in the hybrids, a small isotropic part can be off by tens of per cent or more for that reason, as each record's tests on radicals show. Each cell has one k-point. For the same spin density a coupling goes as 1/S. Against measured couplings, HSE06's median error in size was 7% for nuclei other than transition-metal guests' own, which passed our check, and 39% for those, which missed it: d³ and d⁵ ions were too small, and the d⁷ and d⁸ ions of Co, Ni and Cu too large."], "members": [{"member": "N_O, S = 1/2", "HSE06": 45.1, "DD-PBE0": 44.3, "r²SCAN": 41.0, "PBEsol": 52.6}, {"member": "Si_Al, S = 1/2", "HSE06": 42.1, "DD-PBE0": 42.8, "r²SCAN": 37.5, "PBEsol": 42.5}, {"member": "Zn_Al, S = 1/2", "HSE06": 29.2, "DD-PBE0": 28.7, "r²SCAN": 24.4, "PBEsol": 36.3}], "agreement": {"margin": 1.0, "all methods": {"on_each_member's_sign": {"agree": 3, "disagree": 0}, "on_each_pair's_order": {"agree": 3, "disagree": 0}}, "DD-PBE0 against HSE06": {"on_each_member's_sign": {"agree": 3, "disagree": 0}, "on_each_pair's_order": {"agree": 3, "disagree": 0}, "mean_difference": -0.2, "mean_absolute_difference_as_percent_of_the_mean_size": 1.7, "mean_absolute_difference_in_changes_between_members_as_percent_of_their_mean_size": 9.4}, "r²SCAN against HSE06": {"on_each_member's_sign": {"agree": 3, "disagree": 0}, "on_each_pair's_order": {"agree": 3, "disagree": 0}, "mean_difference": -4.5, "mean_absolute_difference_as_percent_of_the_mean_size": 11.6, "mean_absolute_difference_in_changes_between_members_as_percent_of_their_mean_size": 4.4}, "PBEsol against HSE06": {"on_each_member's_sign": {"agree": 3, "disagree": 0}, "on_each_pair's_order": {"agree": 3, "disagree": 0}, "mean_difference": 5.0, "mean_absolute_difference_as_percent_of_the_mean_size": 12.9, "mean_absolute_difference_in_changes_between_members_as_percent_of_their_mean_size": 44.7}}}, {"quantity": "the principal hyperfine coupling of ¹⁷O, for the shell and along the axis where it's largest in HSE06, in MHz", "methods_and_checks": ["These are calculated by DFT in VASP, in HSE06, a dielectric-dependent PBE0, r²SCAN and PBEsol, all at HSE06's static structure, with no spin–orbit coupling. Even in the hybrids, a small isotropic part can be off by tens of per cent or more for that reason, as each record's tests on radicals show. Each cell has one k-point. For the same spin density a coupling goes as 1/S. Against measured couplings, HSE06's median error in size was 7% for nuclei other than transition-metal guests' own, which passed our check, and 39% for those, which missed it: d³ and d⁵ ions were too small, and the d⁷ and d⁸ ions of Co, Ni and Cu too large."], "members": [{"member": "N_O, S = 1/2", "HSE06": -26.9, "DD-PBE0": -27.7, "r²SCAN": -33.2, "PBEsol": -22.4}, {"member": "Si_Al, S = 1/2", "HSE06": -40.8, "DD-PBE0": -41.7, "r²SCAN": -45.0, "PBEsol": -37.6}, {"member": "Zn_Al, S = 1/2", "HSE06": -41.3, "DD-PBE0": -42.5, "r²SCAN": -46.5, "PBEsol": -34.5}], "agreement": {"margin": 1.0, "all methods": {"on_each_member's_sign": {"agree": 3, "disagree": 0}, "on_each_pair's_order": {"agree": 2, "disagree": 1}}, "DD-PBE0 against HSE06": {"on_each_member's_sign": {"agree": 3, "disagree": 0}, "on_each_pair's_order": {"agree": 2, "disagree": 0, "too_close_to_tell": 1}, "mean_difference": -0.967, "mean_absolute_difference_as_percent_of_the_mean_size": 2.7, "mean_absolute_difference_in_changes_between_members_as_percent_of_their_mean_size": 2.8}, "r²SCAN against HSE06": {"on_each_member's_sign": {"agree": 3, "disagree": 0}, "on_each_pair's_order": {"agree": 2, "disagree": 0, "too_close_to_tell": 1}, "mean_difference": -5.23, "mean_absolute_difference_as_percent_of_the_mean_size": 14.4, "mean_absolute_difference_in_changes_between_members_as_percent_of_their_mean_size": 14.6}, "PBEsol against HSE06": {"on_each_member's_sign": {"agree": 3, "disagree": 0}, "on_each_pair's_order": {"agree": 2, "disagree": 0, "too_close_to_tell": 1}, "mean_difference": 4.83, "mean_absolute_difference_as_percent_of_the_mean_size": 13.3, "mean_absolute_difference_in_changes_between_members_as_percent_of_their_mean_size": 25.0}}}]}